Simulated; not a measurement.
{"reaction": "Al(C2H5)3 + F → Al(CH3CH)(C2H5)2 + HF", "what": "Abstraction in the gas: F takes H from C.", "about": "One reaction of two uncharged molecules in the gas. The first is a precursor for atomic layer or chemical vapour deposition, a fragment of one or the product of its earlier exchanges, and the other a co-reactant, etchant, by-product or radical that it may meet. Such reactions run where doses overlap, and are only analogues of those on a surface. The reaction was listed by rule, so the same pair may react faster in another way, and its molecules may never have been made. Each is taken as a monomer, though some, such as BH3 and many of Al's, dimerise. Formulas show which atoms are joined, and no multiple bonds.", "method": {"program": "PySCF 2.15.1, in Gaussian basis sets with density fitting. Elements beyond Kr have scalar-relativistic core potentials, and lighter ones no relativity.", "search": "The learned potential OrbMol-v2 searched each molecule's shapes, conformers and spins. It sought the path from random guesses with the bonds half made, and by drawing the free molecules together, and followed each saddle down on both sides. Isomers of one complex are taken to interconvert freely.", "structures": "The lowest few forms of each molecule and the lowest path's saddles were relaxed in ωB97X-D3(BJ), in def2-TZVP with def2-SVP on C and H. So were that path's intermediates, and the reactants' complex and the deepest one where the potential binds them by over 34 kJ/mol, in one whole spin. That functional also gave the harmonic vibrations (by finite differences), the dipoles, the Mayer bond orders and the Hirshfeld charges, whose free atoms are spherical, spin-restricted Hartree–Fock ones.", "energies": "Single points on those structures in def2-TZVPD, with no counterpoise correction. ωB97M-V is the main method, and each molecule has the spin that is lowest in it. Open shells are unrestricted, and so is a singlet saddle, pair's complex or molecule with a partly filled d shell, where ωB97X-D3(BJ) finds that lower. Those states were tested for stability only in that functional, from which the others start. The d⁰ molecules of Cr, Ru and Os were tested too, unless a doubt says otherwise, but are taken as open shells only where all four functionals prefer that by 8 kJ/mol or more, since exact exchange favours it. Other singlet molecules are restricted and untested. r²SCAN has no exact exchange, and usually puts barriers too low. Spin–orbit coupling is left out, but for the levels of free O, OH and halogen atoms, which are from separate first-order PBE0 runs in our DFT code.", "CCSD(T)": "On restricted Hartree–Fock orbitals with a frozen core, in def2-TZVPP, plus MP2's change on going to def2-QZVPP. It isn't extrapolated to a complete basis. Transition metals' outer s and p shells, and the d shells of Ga to Br and In to I, are correlated in these valence bases with no counterpoise correction, which overbinds their saddles and complexes (by up to 26 kJ/mol, or 39%, in a few tests in MP2).", "thermal_terms": "Ideal gases at 1 bar, of rigid rotors with unscaled harmonic vibrations, each in one conformer. The entropy of modes under about 100 cm⁻¹ is damped by Grimme's formula. All the methods share these terms.", "rates": "Transition-state theory from the free reactants over each saddle, with Eckart's tunnelling. That is in series with their meeting, as hard spheres 5 Å across, and with the products' parting, by detailed balance with such a meeting (or for a single product, with its falling apart at kT/h). They're forward rates, in the limit of high pressure, with any complex in a steady state. An error of 10 kJ/mol changes one eightfold at 300 °C. The shared entropies' error can be tenfold too, and isn't in the spread."}, "known_errors": ["Against measurements on small molecules, ωB97M-V missed three of our five marks. Its reaction enthalpies are off by 7 kJ/mol on average (8%) in 27 cases with no transition metal, which passed, and by 20 (24%) in 14 with one, which missed. Its 16 rates of abstraction are off threefold on average, which passed. Its 12 other rates are off twentyfold, and their changes between like cases by 106%, which missed. The worst are its only two of transition metals: Ti(NMe2)4 with NH3 is ten million times too slow, for no known reason, and Fe(CO)4 with H2, which changes spin, 20,000 times too fast. Its 20 activation energies are off by 7 kJ/mol (42%), which missed. In that order CCSD(T), which lacks that Ti case, is off by 6%, 16%, elevenfold, eightfold and 21%. Four more cases have no calculated rate. Nearly all the rates are of silanes and germanes, and none is of Mo, W, Ru, Rh or Ir, nor of an exchange between centres, a silylation, an addition to an oxo or a transfer of O.", "In 47 random cases with a rate, most of them small, a separate search from other random starts gave one over ten times higher in 1 (2%), by 300,000 times, and over ten times lower in 2.", "DFT refines only the potential's lowest saddle for a stage, unless that fails. "], "molecules": {"Al(C2H5)3": {"spin": "singlet", "reacting_bonds": ["C–H 1.11 Å, order 0.90"], "charges_e": ["Al +0.57", "C -0.26"], "dipole_D": 0.0, "symmetry_number": 3}, "F": {"spin": "doublet", "dipole_D": 0.0, "symmetry_number": 1}, "Al(CH3CH)(C2H5)2": {"spin": "doublet", "charges_e": ["Al +0.53"], "dipole_D": 0.62, "symmetry_number": 1}, "HF": {"spin": "singlet", "reacting_bonds": ["F–H 0.93 Å, order 0.97"], "charges_e": ["F -0.22"], "dipole_D": 1.9, "symmetry_number": 1}}, "reaction_enthalpy_at_298_K_kJ_mol": {"ωB97M-V": -174.7, "PW6B95-D3(BJ)": -177.1, "PBE0-D3(BJ)": -176.2, "r²SCAN-D4": -188.7, "CCSD(T)": -180.2, "range": "14.0 kJ/mol, 8% of their mean size", "signs": "agree"}, "of_which_zero_point_kJ_mol": -8.4, "reaction_entropy_at_298_K_J_mol_K": 25.1, "ωB97M-V_reaction_free_energy_at_1_bar_kJ_mol": {"100 °C": -184.2, "200 °C": -187.0, "300 °C": -189.9, "400 °C": -192.7}, "paths": [{"whole_spin": "doublet", "tries": 224, "path": "The lowest found. A lower one may exist.", "stages": [{"saddle_between": "the reactants' complex and the products' complex, by descents in DFT", "imaginary_mode_cm-1": "175i", "enthalpy_over_the_free_reactants_at_298_K_kJ_mol": {"ωB97M-V": -200.3, "PW6B95-D3(BJ)": -201.3, "PBE0-D3(BJ)": -199.1, "r²SCAN-D4": -216.7, "range": "17.6 kJ/mol, 9% of their mean size", "signs": "agree"}, "of_which_zero_point_kJ_mol": -3.5, "entropy_at_298_K_J_mol_K": -107.2, "parting": ["C–H 3.07 Å, order 0.00"], "forming": ["F–H 0.94 Å, order 0.91"], "other_bonds_between_the_two": ["Al–F 2.22 Å, order 0.25"], "charge_on_the_first_reactants_atoms_e": 0.07, "spin_on_them": 0.99, "structure_Å": "Al 0.00 0.00 0.00; C 1.63 0.10 1.09; H 2.50 0.02 0.42; H 1.69 1.13 1.50; C 1.75 -0.92 2.24; H 2.69 -0.81 2.81; H 1.72 -1.95 1.86; H 0.92 -0.82 2.96; C -0.23 1.14 -1.59; H 0.74 1.45 -2.00; H -0.71 2.08 -1.26; C -1.09 0.51 -2.70; H -2.07 0.18 -2.32; H -1.30 1.20 -3.54; H -0.60 -0.37 -3.16; C -1.65 -0.80 0.65; H -2.62 -0.41 0.28; H -0.11 -1.86 -1.79; C -1.83 -1.88 1.68; H -2.48 -2.70 1.31; H -0.88 -2.33 2.00; H -2.33 -1.49 2.59; F 0.60 -1.77 -1.19"}], "lowest_complexes_found": [{"what": "the reactants' complex", "enthalpy_over_the_free_reactants_at_298_K_kJ_mol": {"ωB97M-V": -386.7, "PW6B95-D3(BJ)": -396.3, "PBE0-D3(BJ)": -386.7, "r²SCAN-D4": -414.7, "range": "28.0 kJ/mol, 7% of their mean size", "signs": "agree"}, "entropy_at_298_K_J_mol_K": -114.7, "parting": ["C–H 1.10 Å, order 0.93"], "forming": ["F–H 2.91 Å, order 0.00"], "other_bonds_between_the_two": ["Al–F 1.68 Å, order 1.03"], "charge_on_the_first_reactants_atoms_e": 0.33, "spin_on_them": 0.98}]}], "rates": {"°C": [100, 200, 300, 400], "log10_rate_constant_cm3_per_molecule_and_s": {"ωB97M-V": [-9.3, -9.2, -9.2, -9.1], "PW6B95-D3(BJ)": [-9.3, -9.2, -9.2, -9.1], "PBE0-D3(BJ)": [-9.3, -9.2, -9.2, -9.1], "r²SCAN-D4": [-9.3, -9.2, -9.2, -9.1], "range": [0.0, 0.0, 0.0, 0.0]}, "ωB97M-V_log10_chance_per_collision": [0.0, 0.0, 0.0, 0.0], "ωB97M-V_limited_at_300_°C_by": "the reactants' meeting, so this is only a ceiling, and the need to line up can make the real rate far lower", "ωB97M-V_tunnelling_factor_at_the_highest_saddle": [1.0, 1.0, 1.0, 1.0]}, "doubts": ["Some of these results are doubtful; see the notes after them."], "notes_on_the_results": {"doubts": ["Its highest saddle lies below the free reactants in electronic energy, where transition-state theory overstates the rate. No barrier was sought on the way into the complex before it.", "At 100 °C and 1 bar a complex's free energy in ωB97M-V is 160 kJ/mol under both the free reactants' and the products'. So once collisions have cooled it the pair can be held there, and the products may come far more slowly than this rate, which counts only free reactants."]}, "run_times": ["search over shapes, conformers and spins, with the learned potential OrbMol-v2, 3 runs (2 to 22 atoms): 12 to 98 s each on 4 vCPUs (AMD EPYC).", "ωB97X-D3(BJ) relaxations and vibrations, and single points in four functionals, in PySCF, 2 runs (21 to 22 atoms): 856 to 1,574 s each on 8 vCPUs (AMD EPYC).", "ωB97X-D3(BJ) relaxations and vibrations, and single points in four functionals, in PySCF, 2 runs (1 to 2 atoms): 7 to 10 s each on 4 vCPUs (AMD EPYC, Intel Xeon).", "search for a reaction's path, with the learned potential OrbMol-v2, 2 runs (23 atoms): 626 to 850 s each on 16 vCPUs (AMD EPYC).", "ωB97X-D3(BJ) saddle search and vibrations, and single points in four functionals, in PySCF (23 atoms): 9,366 s on 8 vCPUs (AMD EPYC).", "ωB97X-D3(BJ) relaxation of a complex, its vibrations, and single points in four functionals, in PySCF (23 atoms): 2,718 s on 8 vCPUs (AMD EPYC).", "CCSD(T) in a triple-zeta basis, and MP2 in that and a quadruple-zeta one, in PySCF, 2 runs (21 to 22 atoms): 1,993 to 14,241 s each on 32 vCPUs (AMD EPYC).", "CCSD(T) in a triple-zeta basis, and MP2 in that and a quadruple-zeta one, in PySCF, 2 runs (1 to 2 atoms): 4 to 5 s each on 4 vCPUs (AMD EPYC, Intel Xeon)."]}